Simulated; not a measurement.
{"material": "amorphous Si₃₉La₃₆Sc₂₅ oxynitride with 30% N", "family": "silicate, aluminate and oxynitride glasses", "design": {"Al": 0, "Mg": 0, "Sr": 0, "La": 36, "Y": 0, "Sc": 25, "Ta": 0, "Ti": 0, "nitrogen": 30}, "nominal_atomic_percent": {"Si": 15.76, "La": 14.55, "Sc": 10.11, "O": 41.7, "N": 17.87}, "method": "One small cell of this glass, which a learned potential quenched from the melt. r²SCAN in the DFT code relaxed the atoms without spin, in a cell whose volume the potential had set, and HSE06 was run on the result. A gap lies between a cell's highest filled and lowest empty levels at Γ, so tail and defect states count. The formation energy is from the elements' crystals and O₂ and N₂ molecules, with no correction. The quench is many orders of magnitude faster than any real melt's, and the glass has no hydrogen or pores, so a deposited film may be denser or lighter. This composition may crystallise, unmix or lose nitrogen when it is really melted.", "check_against_measurements": "None of these values has been checked against measurements.", "atoms_in_the_cell": {"La": 12, "N": 14, "O": 33, "Sc": 8, "Si": 12}, "shows_crystalline_order": false, "formation_energy_ev_per_atom": -2.831, "r2scan_gap_ev": 2.991, "hse06_gap_ev": 3.89, "relaxation": {"converged": true, "steps": 8, "energy_change_ev": -0.18, "largest_force_left_ev_per_angstrom": 0.024}, "structure_from_the_learned_potential": {"cubic_cell_side_angstrom": 10.346, "positions_angstrom": {"La": [[9.349, 3.255, 10.054], [5.136, 2.285, 0.523], [3.281, 4.945, 9.145], [7.443, 1.636, 3.572], [2.207, 7.947, 3.979], [8.06, 9.989, 10.05], [9.881, 6.814, 1.004], [0.565, 0.591, 1.836], [4.5, 7.578, 6.907], [7.523, 6.305, 8.608], [0.048, 0.681, 5.962], [7.081, 1.85, 7.463]], "N": [[3.366, 1.082, 2.175], [8.6, 10.264, 2.221], [0.574, 4.68, 1.735], [6.231, 3.434, 2.401], [3.381, 8.551, 1.892], [2.13, 6.473, 0.457], [8.974, 9.333, 5.006], [3.2, 8.767, 9.315], [3.757, 0.753, 5.083], [5.457, 2.925, 6.333], [6.408, 0.007, 5.563], [2.628, 5.838, 3.288], [5.331, 10.004, 0.536], [8.527, 5.058, 3.231]], "O": [[8.242, 4.108, 8.083], [5.446, 9.938, 3.093], [5.302, 5.475, 7.638], [3.467, 4.327, 1.239], [7.349, 1.839, 9.885], [3.127, 3.168, 3.964], [2.197, 6.547, 6.344], [7.105, 5.023, 5.764], [9.538, 6.18, 6.083], [8.515, 2.223, 5.502], [4.88, 0.336, 8.218], [4.239, 2.956, 8.972], [1.371, 1.044, 4.014], [7.094, 7.777, 6.331], [7.799, 7.833, 3.18], [0.746, 9.116, 7.283], [0.076, 8.411, 2.927], [7.661, 7.775, 0.421], [10.299, 2.768, 7.258], [4.523, 5.263, 5.174], [1.041, 8.9, 0.394], [1.335, 3.615, 9.286], [4.368, 8.494, 4.866], [8.264, 10.028, 7.481], [0.323, 4.06, 4.541], [7.855, 4.968, 0.598], [10.24, 0.851, 9.888], [1.965, 1.281, 7.862], [6.018, 6.018, 2.35], [9.788, 6.785, 8.96], [9.497, 2.592, 2.462], [2.474, 3.595, 6.899], [5.789, 8.266, 8.805]], "Sc": [[0.448, 7.145, 7.266], [8.033, 6.556, 4.808], [3.938, 1.807, 7.045], [9.086, 4.085, 6.147], [4.512, 4.627, 3.129], [2.267, 4.711, 5.089], [1.369, 9.958, 8.944], [6.293, 7.979, 1.836]], "Si": [[2.169, 5.293, 1.728], [9.962, 4.093, 3.024], [5.585, 4.564, 6.227], [4.782, 9.466, 9.332], [2.539, 8.112, 0.449], [7.641, 9.331, 6.097], [7.208, 4.819, 2.13], [4.998, 10.017, 4.738], [1.416, 2.834, 7.892], [8.928, 9.038, 3.335], [4.239, 10.008, 1.885], [2.963, 1.547, 3.807]]}}, "structure_relaxed_by_dft": {"cubic_cell_side_angstrom": 10.346, "positions_angstrom": {"La": [[9.328, 3.261, 10.063], [5.113, 2.283, 0.509], [3.236, 4.953, 9.115], [7.414, 1.655, 3.546], [2.247, 7.916, 3.948], [8.074, 10.006, 10.061], [9.873, 6.839, 1.005], [0.573, 0.62, 1.847], [4.418, 7.551, 6.956], [7.505, 6.313, 8.592], [0.087, 0.653, 5.923], [7.098, 1.834, 7.446]], "N": [[3.415, 1.097, 2.17], [8.638, 10.249, 2.252], [0.552, 4.682, 1.703], [6.209, 3.469, 2.376], [3.37, 8.572, 1.894], [2.107, 6.492, 0.474], [8.994, 9.259, 5.06], [3.207, 8.815, 9.35], [3.789, 0.751, 5.073], [5.437, 2.932, 6.351], [6.43, 10.33, 5.597], [2.612, 5.795, 3.284], [5.383, 9.958, 0.574], [8.527, 5.103, 3.182]], "O": [[8.246, 4.092, 8.059], [5.446, 9.886, 3.127], [5.29, 5.467, 7.62], [3.456, 4.327, 1.219], [7.367, 1.84, 9.906], [3.183, 3.171, 3.961], [2.171, 6.491, 6.42], [7.116, 4.993, 5.747], [9.533, 6.123, 6.039], [8.508, 2.223, 5.466], [4.903, 0.401, 8.308], [4.204, 3.011, 8.977], [1.398, 1.11, 4.01], [7.095, 7.738, 6.357], [7.786, 7.852, 3.219], [0.819, 9.125, 7.286], [0.084, 8.371, 2.982], [7.644, 7.786, 0.433], [10.289, 2.709, 7.212], [4.547, 5.275, 5.142], [1.035, 8.927, 0.387], [1.282, 3.646, 9.231], [4.368, 8.48, 4.944], [8.25, 9.973, 7.528], [0.337, 4.074, 4.504], [7.826, 4.986, 0.552], [10.238, 0.88, 9.913], [1.97, 1.284, 7.893], [6.016, 6.059, 2.301], [9.772, 6.81, 8.915], [9.469, 2.617, 2.452], [2.469, 3.548, 6.873], [5.775, 8.277, 8.786]], "Sc": [[0.391, 7.175, 7.212], [8.022, 6.536, 4.81], [3.941, 1.824, 7.055], [9.093, 4.061, 6.139], [4.522, 4.64, 3.091], [2.272, 4.668, 5.072], [1.375, 9.976, 8.957], [6.322, 8.016, 1.856]], "Si": [[2.151, 5.284, 1.711], [9.943, 4.115, 3.007], [5.586, 4.565, 6.206], [4.805, 9.479, 9.36], [2.527, 8.128, 0.462], [7.646, 9.289, 6.137], [7.194, 4.848, 2.093], [5.02, 9.993, 4.778], [1.398, 2.818, 7.864], [8.946, 9.024, 3.379], [4.269, 10.008, 1.904], [3.003, 1.552, 3.799]]}}, "run_times": ["a learned potential's quench at 7 K/ps in LAMMPS, 4 melts to a run, 4 runs (401 to 403 atoms): 4,331 to 4,398 s each on 4 vCPUs (AMD EPYC).", "a learned potential's quench of 6 small cells in LAMMPS (79 atoms): 200 s on 4 vCPUs (AMD EPYC).", "r²SCAN relaxation, 6 runs (79 to 82 atoms): 32 to 93 s each on 16 vCPUs (AMD EPYC).", "r²SCAN single point, 6 runs (79 to 82 atoms): 8 to 11 s each on 16 vCPUs (AMD EPYC).", "HSE06 single point, 6 runs (79 to 82 atoms): 17 to 35 s each on 16 vCPUs (AMD EPYC, Intel Xeon)."]}